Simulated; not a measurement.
{"material": "Pm-3m SrMg(110) on I4₁/amd ThCl₄(101)", "family": "metals on semiconductors and insulators", "design": {"substrate": "ThCl4", "film": "SrMg", "fit": 1}, "method": "One abrupt interface between two stoichiometric slabs in vacuum, at 0 K, with the film strained to the substrate. Each crystal was relaxed beforehand in r²SCAN+rVV10 in VASP. The learned potential PET-MAD ranked its faces and endings, and with D3 chose the arrangement, and but for a ferromagnet set the film's thinning and inner displacements and each slab's far face, which DFT holds as they are. r²SCAN+rVV10 in our DFT code (PAW, 480 eV, dipole correction) relaxed up to 6 Å on each side of the interface, and the same atoms of each slab alone, for up to three pairs of endings. The values are those of the pair with the highest work of separation less what its two cuts cost in the potential. Band edges are those of the unstrained bulk crystals in HSE06, plus any spin–orbit shift from r²SCAN in VASP, lined up by the atoms' potentials in each slab's middle, and followed to the interface along any field there.", "check_against_measurements": {"summary": "The barriers were compared with published measurements on 249 pairs, whatever face was measured and with a pair's two barriers related by its measured gap, and were 0.45 eV off for electrons and 0.53 for holes (root mean square), with the largest misses on wide gaps. Their differences between two substrates under one metal beat predicting none, though for electrons only narrowly without the gaps of over 5 eV, but those between two metals on one substrate didn't: they were 0.44 eV off against 0.38, though 70% of those measured at 0.2 eV or more had the right sign. The works were compared with those of 62 pairs, mostly from liquid drops on ceramics or glass and then raised by 28% (the median by which the solid metals' calculated surface energies exceed their liquids' measured surface tensions), and were 0.76 J/m² too high on average, most of all on nitrides, SiC and diamond, and their differences were worse than predicting none (1.04 against 0.54 J/m²). The dipole is unchecked. Where two metals' barriers were calculated to differ by 0.65 eV or more, the measured difference was typically a third of that, so a ranking of metals is the calculation's, and may not hold in real contacts. The 25 electron barriers that were calculated at 0.6 eV or less, with 1.5 eV or more for holes, were 0.5 eV too low on average. About a fifth of the library was added after this comparison: most of its magnets, ordered alloys and semimetals, every crystal of over 24 atoms, and those with Pr, Nd or a noble gas. Eleven electron barriers with those metals, seven of them Cr's, were then 0.77 eV off, or 0.43 without Cr on BN, which was 2.2 eV too low. Three more were stopped unfinished.", "properties": {"electron barrier": {"bar": "missed, with an error in a change of substrate of 0.63 eV, against a bar of 0.40 and 1.31 for predicting no change", "least_change_taken_as_resolved": "0.65 eV"}, "hole barrier": {"bar": "missed, with an error in a change of substrate of 0.80 eV, against a bar of 0.40 and 1.71 for predicting no change", "least_change_taken_as_resolved": "0.8 eV"}}, "failed": {"a barrier's change between two metals on one substrate": "an error of 0.44 eV, against a bar of 0.40 and 0.38 for predicting no change", "work of separation": "an error in a change of 1.04 J/m², against a bar of 0.45 and 0.54 for predicting no change"}}, "known_limit": "Against measurements of liquid metals on crystals with a gap, this method's works of separation did worse than predicting no change. They are those of ideal, clean faces, and can be many times the measured ones, above all on diamond, SiC and nitrides.", "warnings": ["Nothing tests whether the two crystals would react, or whether this interface could be grown. Other faces, endings or oxygen contents can give very different values."], "caution": "Some of these results are doubtful; see the notes after them.", "substrate": {"formula": "ThCl4", "space_group": "I4_1/amd", "lattice_lengths_A": [8.504, 8.504, 7.486], "face": "(101)", "cells_in_the_ending": 1, "outer_planes_before_relaxing": "Cl, Cl at 0.5 Å, Cl₂ at 0.9 Å, Th at 1.3 Å", "hse06_gap_eV": 5.08, "spin_orbit_coupling_included": true, "bare_ionisation_energy_eV": 8.57, "bare_electron_affinity_eV": 3.49}, "film": {"formula": "SrMg", "space_group": "Pm-3m", "lattice_lengths_A": [4.179, 4.179, 4.179], "face": "(110)", "cells_in_the_ending": 1, "outer_planes_before_relaxing": "SrMg, SrMg at 3.0 Å", "bare_work_function_eV": 2.93}, "fit": "2 cells of SrMg(110) on 1 of ThCl₄(101), with [1-1-1] along [1-1-1], in 48.2 Å² and 56 atoms; the film is strained by +1.7% and −4.2% in the plane and −0.4% along its normal", "values": {"electron_barrier_eV": 0.44, "hole_barrier_eV": 4.64, "work_of_separation_J_per_m2": 0.69, "shortest_distance_across_A": 2.98, "interface_dipole_eV": -1.0}, "standard_errors": {"electron_barrier_eV": 0.2, "hole_barrier_eV": 0.2}, "definitions": {"electron_barrier_eV": "The substrate's conduction edge less the Fermi level.", "hole_barrier_eV": "The Fermi level less the substrate's valence edge.", "work_of_separation_J_per_m2": "The energy to part the interface into two relaxed slabs, with the film still strained.", "shortest_distance_across_A": "The shortest distance between an atom of the substrate and one of the film.", "interface_dipole_eV": "How far joining raises the film's levels against the substrate's, from where a common vacuum level puts them.", "standard_errors": "Rough allowances for tied endings, a field in a slab or charge in r²SCAN's bands. They aren't statistical, and leave out the method's own error."}, "search": ["the learned potential PET-MAD, with D3's dispersion, relaxed 32 placings, and has a work of separation of 1.01 J/m² for this one", "ThCl₄ ends, before relaxing and in one cell of its face, in Cl, Cl at 0.5 Å, Cl₂ at 0.9 Å, Th at 1.3 Å", "SrMg ends, before relaxing and in one cell of its face, in SrMg, SrMg at 3.0 Å"], "other_endings": [], "bonding": "shortest distance across 2.98 Å (Sr–Cl, the film's atom first); contacts within 1.17 times their covalent radii and 0.7 Å of both atoms' shortest: Sr–Cl 12.5 per nm² at 2.98–3.42 Å, Mg–Th 2.1 per nm² at 3.80 Å", "structure": {"cell_A": [[7.083, 0.0, 0.0], [1.978, 6.801, 0.0], [0.0, 0.0, 46.08]], "symbols": "Cl Cl Cl Cl Th Th Cl Cl Cl Cl Cl Cl Cl Cl Th Th Cl Cl Cl Cl Cl Cl Cl Cl Th Th Cl Cl Cl Cl Cl Cl Cl Cl Th Th Cl Cl Cl Cl Sr Mg Sr Mg Sr Mg Sr Mg Sr Mg Sr Mg Sr Mg Sr Mg", "substrate_atoms": 40, "positions_from_the_learned_potential_A": [[1.33, 1.01, 6.85], [4.93, 3.7, 7.66], [4.72, 0.2, 8.1], [1.52, 4.47, 8.1], [2.76, 2.07, 8.69], [6.34, 4.75, 9.86], [4.4, 6.6, 10.38], [7.58, 2.38, 10.38], [4.15, 3.11, 10.78], [8.22, 6.18, 11.23], [6.01, 4.51, 12.8], [1.1, 0.82, 13.34], [2.73, 4.03, 13.7], [4.64, 1.5, 13.7], [7.91, 5.94, 14.13], [2.39, 1.8, 15.53], [7.57, 3.7, 15.96], [5.67, 6.24, 15.96], [0.15, 0.11, 16.32], [4.29, 3.22, 16.86], [2.05, 1.54, 18.42], [6.2, 4.65, 18.96], [5.86, 1.07, 19.32], [2.66, 5.33, 19.32], [3.96, 2.97, 19.75], [7.5, 5.63, 21.15], [3.62, 0.73, 21.58], [1.71, 3.27, 21.58], [5.25, 3.94, 21.94], [0.34, 0.25, 22.48], [7.12, 5.42, 24.2], [2.32, 1.63, 24.6], [3.81, 4.8, 24.9], [5.91, 2.4, 24.87], [0.06, 0.01, 25.2], [3.76, 2.59, 26.67], [1.95, 4.44, 27.64], [5.28, 0.43, 27.41], [1.59, 0.83, 27.66], [5.59, 4.31, 27.81], [1.66, 3.94, 39.23], [5.2, 3.94, 38.84], [6.49, 2.24, 36.11], [7.48, 5.65, 36.33], [1.93, 4.09, 33.19], [5.53, 3.69, 32.73], [7.27, 2.72, 29.58], [7.51, 6.29, 30.8], [4.21, 0.54, 39.23], [0.67, 0.54, 38.84], [3.93, 5.64, 36.11], [2.95, 2.24, 36.33], [4.03, 0.46, 33.48], [0.5, 0.88, 32.75], [3.96, 5.6, 29.88], [3.69, 2.09, 30.62]], "relaxed_positions_A": [[1.33, 1.01, 6.85], [4.93, 3.7, 7.66], [4.72, 0.2, 8.1], [1.52, 4.47, 8.1], [2.76, 2.07, 8.69], [6.34, 4.75, 9.86], [4.4, 6.6, 10.38], [7.58, 2.38, 10.38], [4.15, 3.11, 10.78], [8.22, 6.18, 11.23], [6.01, 4.51, 12.8], [1.1, 0.82, 13.34], [2.73, 4.03, 13.7], [4.64, 1.5, 13.7], [7.91, 5.94, 14.13], [2.39, 1.8, 15.53], [7.57, 3.7, 15.96], [5.67, 6.24, 15.96], [0.15, 0.11, 16.32], [4.29, 3.22, 16.86], [2.05, 1.54, 18.42], [6.2, 4.65, 18.96], [5.86, 1.07, 19.32], [2.66, 5.33, 19.32], [3.96, 2.97, 19.75], [7.5, 5.63, 21.15], [3.62, 0.73, 21.58], [1.71, 3.27, 21.58], [5.25, 3.94, 21.94], [0.34, 0.25, 22.48], [7.13, 5.42, 24.14], [2.31, 1.59, 24.65], [3.79, 4.78, 24.8], [5.89, 2.32, 24.87], [0.08, -0.03, 25.33], [3.74, 2.65, 26.76], [1.86, 4.57, 27.44], [5.32, 0.5, 27.5], [1.58, 0.83, 27.69], [5.59, 4.4, 27.74], [1.67, 3.92, 39.26], [5.21, 3.92, 38.86], [6.49, 2.22, 36.14], [7.48, 5.63, 36.35], [1.91, 4.09, 33.25], [5.51, 3.62, 32.73], [7.24, 2.77, 29.61], [7.52, 6.33, 30.75], [4.22, 0.52, 39.26], [0.68, 0.52, 38.86], [3.94, 5.62, 36.14], [2.95, 2.23, 36.35], [4.0, 0.43, 33.47], [0.49, 0.91, 32.69], [3.96, 5.57, 29.96], [3.62, 2.12, 30.53]], "largest_force_eV_per_A": 0.026}, "notes_on_the_results": {"warnings": ["The Fermi level has reached r²SCAN's own conduction band, whose carriers hold it back, so the barriers are less sure. The edges are read just behind the relaxed atoms."]}, "run_times": ["structure search with the learned potential PET-MAD and D3 (56 atoms): 125 s on 16 vCPUs (AMD EPYC).", "r²SCAN+rVV10 potentials and edges of a bulk crystal in our DFT code (10 atoms): 5 s on 16 vCPUs (AMD EPYC).", "HSE06 band edges of a bulk crystal in our DFT code (10 atoms): 11 s on 16 vCPUs (AMD EPYC).", "r²SCAN+rVV10 relaxation of a slab in our DFT code, 2 runs (40 to 56 atoms): 39 to 317 s each on 16 vCPUs (AMD EPYC, Intel Xeon).", "r²SCAN+rVV10 single point of a slab in our DFT code, 2 runs (40 to 56 atoms): 34 to 131 s each on 16 vCPUs (AMD EPYC).", "r²SCAN+rVV10 relaxation of a slab in our DFT code (16 atoms): 38 s on 16 vCPUs (AMD EPYC).", "r²SCAN+rVV10 single point of a slab in our DFT code (16 atoms): 27 s on 16 vCPUs (AMD EPYC)."]}